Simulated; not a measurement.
{"title": "A molecule breaks one of a surface atom's bonds (the etchant: HCl; the proton's relay: none; the surface: β-Si₃N₄(0001) with 6.0 NH₂ and 6.0 NH per nm²; the site: 1; the bond: to *NH (a back bond); the atom's end groups: H; the atom's bonds to the solid: 3)", "sort": "a molecule breaks one of a surface atom's bonds", "series": [{"series": "A molecule breaks one of a surface atom's bonds (the proton's relay: none; the surface: β-Si₃N₄(0001) with 6.0 NH₂ and 6.0 NH per nm²; the site: 1; the bond: to *NH (a back bond); the atom's end groups: H; the atom's bonds to the solid: 3)", "what_changes": "the etchant", "here": "HCl"}, {"series": "A molecule breaks one of a surface atom's bonds (the etchant: HCl; the proton's relay: none; the surface: β-Si₃N₄(0001) with 6.0 NH₂ and 6.0 NH per nm²; the site: 1; the bond: to *NH (a back bond); the atom's bonds to the solid: 3)", "what_changes": "the atom's end groups", "here": "H"}, {"series": "A molecule breaks one of a surface atom's bonds (the etchant: HCl; the proton's relay: none; the atom's end groups: H; the atom's bonds to the solid: 3; the kind of bond: one to the solid)", "what_changes": "the surface and its site, and where an atom has unlike bonds the one that breaks", "here": "β-Si₃N₄(0001) with 6.0 NH₂ and 6.0 NH per nm²; site 1; (*N)₂(*NH)SiH; bond to *NH (a back bond)"}], "method": "The structures were to be converged with r²SCAN+rVV10 on a slab, in VASP 6.6.1, after any search for them with a learned potential.", "no_result": "The search with the potential found no path. Nor did the potential find a product that holds together.", "run_times": ["r²SCAN+rVV10 relaxation in VASP, with the learned potential PET-MAD choosing the steps (157 atoms): 615 s on 16 vCPUs (AMD EPYC).", "r²SCAN+rVV10 single point in VASP, after a rough start in RPBE, 2 runs (157 atoms): 295 to 317 s each on 32 vCPUs (AMD EPYC).", "search for the lowest product with the learned potential PET-MAD and D3(BJ), 2 runs (159 atoms): 401 to 866 s each on 16 vCPUs (AMD EPYC, Intel Xeon).", "search for the step's paths with the learned potential PET-MAD and D3(BJ) (159 atoms): 8,605 s on 16 vCPUs (Intel Xeon).", "starts for a second search with the learned potential PET-MAD and D3(BJ) (159 atoms): 459 s on 8 vCPUs (AMD EPYC).", "searches for saddles and their ends with a learned potential, and not DFT (159 atoms): 29 s on one shared H100.", "r²SCAN+rVV10 relaxation in VASP, with the learned potential PET-MAD choosing the steps (157 atoms): 265 s on 32 vCPUs (AMD EPYC).", "r²SCAN+rVV10 relaxation of a molecule in VASP, with the learned potential PET-MAD choosing the steps (2 atoms): 57 s on 8 vCPUs (AMD EPYC).", "r²SCAN+rVV10 single point of a molecule in VASP, after a rough start in RPBE (2 atoms): 91 s on 8 vCPUs (AMD EPYC)."]}